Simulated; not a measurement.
{"formula": "HfMn4In", "space_group": "F-43m", "property": "orbital make-up of the electronic states", "method": {"name": "r²SCAN, with Löwdin's projections of the states", "program": "our DFT code", "known_error": "In our tests on 61 crystals, our DFT code and VASP agreed within 0.05 eV on a centre and 1 point on a share nine times in ten, but another choice of orbitals often changes a share by 10 to 60% of itself, and typically moves a centre by 0.1 eV, or by 0.3 for an early metal's d and 0.7 for a metal's p."}, "notes": ["Our DFT code projects the states on free atoms' orbitals, made orthogonal by Löwdin's method, and our own script averages over energy, so counts and shares are approximate.", "A shell's centre is the mean energy of the middle 80% of its filled states, over all its element's atoms, and its marks are the means around their 10% and 90% points. Its count includes its share of the bonds, so a formally empty shell has one too.", "Energies are from the Fermi level, and states are counted down to −12 eV, or −17 for Hf 5d, In 5s and In 5p. A shell may have gaps between its marks, so its centre is a mean and needn't be a level. Weight in a distant band can pull a mark far out, and the centre too.", "Densities of states are of both spins, and are converged to about 5%, except beside narrow peaks and in dips. Those at the Fermi level are averaged over about 0.1 eV, so beside a steep edge they take in its tail.", "The rest of the states lies in shells that aren't named, such as most elements' outer s, or in no orbital, as between the atoms. Most metals' empty p shells aren't projected on, so their neighbours' counts and shares take in part of that weight.", "These states are calculated without spin–orbit coupling, which would split Hf 5d and In 5p.", "The remaining notes are on the crystal's structure and ground state.", "r²SCAN can give a metal moments that are too large, or that the real one lacks, and can choose the wrong order.", "r²SCAN's large moments on Mn made several metals' volumes over 5% too large in our tests."], "caution": "The crystal's structure or ground state is in some doubt; see the notes after the results.", "values": {"filled_shells": {"Hf 5d": {"electrons_per_atom": 3.2, "centre_eV": -2.16, "lower_mark_eV": -5.0, "upper_mark_eV": -0.4}, "Mn 3d": {"electrons_per_atom": 5.7, "centre_eV": -2.69, "lower_mark_eV": -4.2, "upper_mark_eV": -1.0}, "In 5s": {"electrons_per_atom": 1.2, "centre_eV": -6.71, "lower_mark_eV": -8.3, "upper_mark_eV": -2.8}, "In 5p": {"electrons_per_atom": 2.8, "centre_eV": -3.31, "lower_mark_eV": -5.7, "upper_mark_eV": -0.8}}, "states_at_the_fermi_level_per_eV_per_atom": 0.76, "mean_states_per_eV_per_atom_in_ranges_from_the_fermi_level": {"−1.5 to 0 eV": 0.72, "−0.3 to 0 eV": 0.66, "0 to 0.3 eV": 0.77, "0 to 1.5 eV": 0.88}, "shares_at_the_fermi_level_percent": {"Mn 3d": 58, "Hf 5d": 20, "In 5p": 6, "In 5s": 1, "the rest": 15}, "states_at_the_fermi_level_per_eV_per_atom_of_its_element": {"Hf 5d": 0.92, "Mn 3d": 0.66, "In 5s": 0.036, "In 5p": 0.26}}, "structure": {"cell": {"a": 7.279}, "sites": [["Hf", "4a", 0, 0, 0], ["Mn", "16e", 0.6245, 0.6245, 0.6245], ["In", "4c", 0.25, 0.25, 0.25]], "relaxed_in": "r²SCAN", "starting_structure": "a guess, made by putting other elements into a known structure and scaling its cell"}, "ground_state": {"method": "r²SCAN", "program": "our DFT code", "energy_above_hull_meV_per_atom": 29, "magnetic_order": "antiferromagnetic"}, "notes_on_the_results": {"notes": ["Within 1.5 eV of the Fermi level the density of states, per eV and atom and averaged over about 0.1 eV, is highest (1.18) at +0.60 eV. Within 1.5 eV of the Fermi level it is lowest (0.48) at −0.45 eV.", "The remaining notes are on the crystal's structure and ground state.", "In its magnetic order, a distortion strains the crystal by up to 0.6% and shifts atoms by up to 0.03 Å, which is averaged out in the structure that is given."]}, "run_times": {"this_property": ["Our DFT code, r²SCAN single point with density of states (12 atoms, 245 k-points, 1,521-point k-mesh for the density of states, spin-polarised): 59 s on 16 vCPUs (AMD EPYC)."]}}